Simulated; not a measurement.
{"formula": "CmSiO4", "space_group": "I4_1/amd", "property": "Bader charges", "method": {"name": "r²SCAN, with Bader's analysis of the density", "program": "our DFT code", "known_error": "In our tests on over 100 crystals, our DFT code's and VASP's mean charges of an element differed by 0.01 e in the median, and by about 0.3 e at most, in perchlorates, where our DFT code's match a calculation with all the electrons."}, "notes": ["A Bader charge is not an oxidation state: in a salt it's usually smaller, and in an alloy it also counts how the atoms share the space.", "Our own script averages the atoms' charges, and gives any maximum of the density on a bond between two like atoms of a non-metal or metalloid to those atoms.", "Electrons between the atoms, as in an electride, count as an atom's unless the density has a maximum there.", "The values leave out spin–orbit coupling.", "The remaining notes are on the crystal's structure and ground state.", "Nearly all the compounds of Cm from which the hull is built are copies of like elements' compounds, so a missing competing phase is likelier than usual.", "A partly filled 5f shell has several states in r²SCAN, and a calculation can end in one that is up to 0.1 eV per atom above the lowest, with another gap and another ranking of the magnetic orders.", "The ground state's moments on curium are the spins alone, without the orbital moments that spin–orbit coupling brings. The real moments on curium, and their order, may be quite different, or they may vanish.", "r²SCAN can choose the wrong magnetic order in a metal."], "caution": "The crystal's structure or ground state is in some doubt; see the notes after the results.", "structure": {"origin_choice": 2, "cell": {"a": 6.997, "c": 6.27}, "sites": [["Cm", "4a", 0, 0.75, 0.125], ["Si", "4b", 0, 0.25, 0.375], ["O", "16h", 0, 0.0718, 0.2081]], "relaxed_in": "r²SCAN", "starting_structure": "a guess, made by putting other elements into another crystal's structure, with its cell estimated from like compounds, by learned potentials and a fit to DFT's volumes"}, "values": {"mean_charges_e": {"Cm": 2.4, "Si": 3.31, "O": -1.43}, "mean_basin_volumes_Å3": {"Cm": 15.1, "Si": 2.8, "O": 14.7}}, "ground_state": {"method": "r²SCAN", "program": "our DFT code", "energy_above_hull_meV_per_atom": 101, "magnetic_order": "ferromagnetic"}, "notes_on_the_results": {"notes": ["The remaining notes are on the crystal's structure and ground state.", "r²SCAN puts the filled 5f levels of curium too high and the empty ones too low, which can close a gap, and then makes its magnetic order unreliable. Such salts are usually insulators, so the real crystal may well have a gap.", "Spin–orbit coupling takes the ground state's density of states at the Fermi level from 0.40 to 0.61 per eV per atom. So large a change may come from a sharp peak, and is then unreliable."]}, "run_times": {"this_property": ["Our DFT code, r²SCAN single point with Bader charges (12 atoms, 576 k-points, spin-polarised): 27 s on 16 vCPUs (Intel Xeon)."]}}